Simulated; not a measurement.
{"formula": "Ba3Ru2TaO9", "space_group": "P6_3/mmc", "property": "orbital make-up of the electronic states", "method": {"name": "r²SCAN, with Löwdin's projections of the states", "program": "our DFT code", "known_error": "In our tests on 61 crystals, our DFT code and VASP agreed within 0.05 eV on a centre and 1 point on a share nine times in ten, but another choice of orbitals often changes a share by 10 to 60% of itself, and typically moves a centre by 0.1 eV, or by 0.3 for an early metal's d and 0.7 for a metal's p."}, "notes": ["Our DFT code projects the states on free atoms' orbitals, made orthogonal by Löwdin's method, and our own script averages over energy, so counts and shares are approximate.", "A shell's centre is the mean energy of the middle 80% of its filled states, over all its element's atoms, and its marks are the means around their 10% and 90% points. Its count includes its share of the bonds, so a formally empty shell has one too.", "What a shell has below the lowest energy that is counted, as in the 2s bands of N, O and F, is left out, so its count can be short.", "Energies are from the Fermi level, and states are counted down to −12 eV, or −17 for Ba 5p. A shell may have gaps between its marks, so its centre is a mean and needn't be a level. Weight in a distant band can pull a mark far out, and the centre too.", "Densities of states are of both spins, and are converged to about 5%, except beside narrow peaks and in dips. Those at the Fermi level are averaged over about 0.1 eV, so beside a steep edge they take in its tail.", "The rest of the states lies in shells that aren't named, such as most elements' outer s, or in no orbital, as between the atoms. Most metals' empty p shells aren't projected on, so their neighbours' counts and shares take in part of that weight.", "The empty d shell of Ba is projected on for the shares, and not for the counts.", "The d shell of Ba is wide enough to take in part of the neighbours' states, so its weight at the Fermi level can be too high.", "These states are calculated without spin–orbit coupling, which would split Ba 5p and Ta 5d.", "The remaining notes are on the crystal's structure and ground state.", "Without a U, r²SCAN can turn an insulating oxide or halide with moments into a metal.", "r²SCAN can give a metal moments that are too large, or that the real one lacks, and can choose the wrong order."], "caution": "The crystal's structure or ground state is in some doubt; see the notes after the results.", "values": {"filled_shells": {"Ba 5p": {"electrons_per_atom": 5.9, "centre_eV": -12.33, "lower_mark_eV": -12.6, "upper_mark_eV": -10.9}, "Ru 4d": {"electrons_per_atom": 6.1, "centre_eV": -3.35, "lower_mark_eV": -6.6, "upper_mark_eV": -0.3}, "Ta 5d": {"electrons_per_atom": 2.4, "centre_eV": -5.37, "lower_mark_eV": -6.9, "upper_mark_eV": -2.6}, "O 2p": {"electrons_per_atom": 5.0, "centre_eV": -4.2, "lower_mark_eV": -6.5, "upper_mark_eV": -2.2}}, "states_at_the_fermi_level_per_eV_per_atom": 0.24, "mean_states_per_eV_per_atom_in_ranges_from_the_fermi_level": {"−1.5 to 0 eV": 0.33, "−0.3 to 0 eV": 0.44, "0 to 0.3 eV": 0.21, "0 to 1.5 eV": 0.13}, "shares_at_the_fermi_level_percent": {"Ru 4d": 60, "O 2p": 33, "Ba 5d": 3, "Ta 5d": 1, "the rest": 2}, "states_at_the_fermi_level_per_eV_per_atom_of_its_element": {"Ba 5d": 0.04, "Ru 4d": 1.06, "Ta 5d": 0.04, "O 2p": 0.13}}, "structure": {"cell": {"a": 5.753, "c": 14.173}, "sites": [["Ba", "2b", 0, 0, 0.25], ["Ba", "4f", "1/3", "2/3", 0.0945], ["Ru", "4f", "1/3", "2/3", 0.6636], ["Ta", "2a", 0, 0, 0], ["O", "6h", 0.5084, 0.0168, 0.25], ["O", "12k", 0.1639, 0.3278, 0.5802]], "relaxed_in": "r²SCAN", "starting_structure": "a guess, made by putting other elements into another crystal's structure, and relaxing or resizing it with learned potentials"}, "ground_state": {"method": "r²SCAN", "program": "our DFT code", "energy_above_hull_meV_per_atom": 0, "magnetic_order": "ferromagnetic", "kind_of_order_is_decided_in_this_method": false}, "notes_on_the_results": {"notes": ["Within 1.5 eV of the Fermi level the density of states, per eV and atom and averaged over about 0.1 eV, is highest (0.58) at −0.50 eV. It stays above half of that from −0.93 to −0.03 eV. Within 1.5 eV of the Fermi level it is lowest (0.000) at the upper end of that range.", "The remaining notes are on the crystal's structure and ground state.", "The magnetic order is undecided, since the lowest states are too close to rank with confidence.", "The Ru ions lie on a symmetry axis and, by a rough count from the net moment, may have their d level partly filled, and no run started from a Jahn–Teller distortion that alternates from ion to ion. So r²SCAN could have missed a gap that needs such a distortion, or an order of the orbitals or charges."]}, "run_times": {"this_property": ["Our DFT code, r²SCAN single point with density of states, 2 runs (30 atoms, 147 k-points, 845-point k-mesh for the density of states, spin-polarised): 89 to 95 s each on 16 vCPUs (AMD EPYC).", "Of these, the runs added for the analysis of the shells (methods run: r²SCAN) used 24 vCPU-minutes.", "Of these, the runs added for the analysis of the Fermi level (methods run: r²SCAN) used 25 vCPU-minutes.", "A calculation may also rest on runs that weren't added for it."]}}